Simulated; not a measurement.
{"material": "I4/mmm ZrAl₃(001) on Pnma PbCl₂(100)", "family": "metals on semiconductors and insulators", "design": {"substrate": "PbCl2", "film": "ZrAl3", "fit": 1}, "method": "One abrupt interface between two stoichiometric slabs in vacuum, at 0 K, with the film strained to the substrate. Indices are on the axes of each space group's standard setting. Each crystal was relaxed beforehand in r²SCAN+rVV10 in VASP. The learned potential PET-MAD ranked its faces and endings, and with D3 chose the arrangement, and but for magnetic metals and some other magnets set the film's thinning and inner displacements and each slab's far face, which DFT holds as they are. r²SCAN+rVV10 in our DFT code (PAW, 480 eV, dipole correction) relaxed up to 6 Å on each side of the interface, and the same atoms of each slab alone, for up to three pairs of endings. The values are those of the pair with the highest work of separation less the cost of its two cuts, which is the potential's less what the bare slabs gain in DFT. Band edges are those of the unstrained bulk crystals in HSE06, plus any spin–orbit shift, lined up by the atoms' potentials in each slab's middle, and followed to the interface along any field there. The spin–orbit shifts of PbCl₂ are HSE06's own, on that build. They're how far the whole zone's edges move, against the mean potential, when the coupling is turned on.", "check_against_measurements": {"summary": "The barriers were compared with published measurements on 249 pairs, whatever face was measured and with a pair's two barriers related by its measured gap, and were 0.45 eV off for electrons and 0.53 for holes (root mean square), with the largest misses on wide gaps. Their differences between two substrates under one metal beat predicting none, though for electrons only narrowly without the gaps of over 5 eV, but those between two metals on one substrate didn't: they were 0.44 eV off against 0.38, though 70% of those measured at 0.2 eV or more had the right sign. The works were compared with those of 62 pairs, mostly from liquid drops on ceramics or glass and then raised by 28% (the median by which the solid metals' calculated surface energies exceed their liquids' measured surface tensions), and were 0.76 J/m² too high on average, most of all on nitrides, SiC and diamond, and their differences were worse than predicting none (1.04 against 0.54 J/m²). The dipole is unchecked. Where two metals' barriers were calculated to differ by 0.65 eV or more, the measured difference was typically a third of that, so a ranking of metals is the calculation's, and may not hold in real contacts. The 25 electron barriers that were calculated at 0.6 eV or less, with 1.5 eV or more for holes, were 0.5 eV too low on average. About a fifth of the library was added after this comparison: most of its magnets, ordered alloys and semimetals, every crystal of over 24 atoms, and those with Pr, Nd or a noble gas. Eleven electron barriers with those metals, seven of them Cr's, were then 0.77 eV off, or 0.43 without Cr on BN, which was 2.2 eV too low. Three more were stopped unfinished.", "properties": {"electron barrier": {"bar": "missed, with an error in a change of substrate of 0.63 eV, against a bar of 0.40 and 1.31 for predicting no change", "least_change_taken_as_resolved": "0.65 eV"}, "hole barrier": {"bar": "missed, with an error in a change of substrate of 0.80 eV, against a bar of 0.40 and 1.71 for predicting no change", "least_change_taken_as_resolved": "0.8 eV"}}, "failed": {"a barrier's change between two metals on one substrate": "an error of 0.44 eV, against a bar of 0.40 and 0.38 for predicting no change", "work of separation": "an error in a change of 1.04 J/m², against a bar of 0.45 and 0.54 for predicting no change"}}, "known_limit": "Against measurements of liquid metals on crystals with a gap, this method's works of separation did worse than predicting no change. They are those of ideal, clean faces, and can be many times the measured ones, above all on diamond, SiC and nitrides.", "warnings": ["Nothing tests how far the two crystals would react in time, or whether this interface could be grown. Other faces, endings or oxygen contents can give very different values."], "caution": "Some of these results are doubtful; see the notes after them.", "substrate": {"formula": "PbCl2", "space_group": "Pnma", "lattice_lengths_A": [7.567, 4.524, 9.055], "face": "(100)", "cells_in_the_ending": 1, "outer_planes_before_relaxing": "Cl, Cl at 1.2 Å, Pb₂ at 2.1 Å, Cl at 2.9 Å", "on_the_relaxed_bare_face": "each element's outermost atom lies at a depth of 0.0 Å for Cl and 1.6 Å for Pb", "hse06_gap_eV": 4.14, "r2scan_rvv10_gap_without_spin_orbit_coupling_eV": 4.26, "spin_orbit_coupling_included": true, "bare_ionisation_energy_eV": 8.34, "bare_electron_affinity_eV": 4.2}, "film": {"formula": "ZrAl3", "space_group": "I4/mmm", "lattice_lengths_A": [3.994, 3.994, 17.179], "face": "(001)", "cells_in_the_ending": 1, "outer_planes_before_relaxing": "ZrAl, Al₂ at 2.2 Å", "on_the_relaxed_bare_face": "each element's outermost atom lies at a depth of 0.0 Å for Al and 0.2 Å for Zr", "note": "The lattice lengths are the unstrained crystal's, and the bare levels the strained film's.", "bare_work_function_eV": 4.25}, "fit": "5 cells of ZrAl₃(001) on 2 of PbCl₂(100), with [120] along [010], in 81.9 Å² and 140 atoms; the film is strained by +1.4% and +1.3% in the plane and −0.7% along its normal", "values": {"electron_barrier_eV": 1.73, "hole_barrier_eV": 2.41, "work_of_separation_J_per_m2": 0.94, "shortest_distance_across_A": 2.45, "interface_dipole_eV": -1.67}, "standard_errors": {}, "definitions": {"electron_barrier_eV": "The substrate's conduction edge less the Fermi level.", "hole_barrier_eV": "The Fermi level less the substrate's valence edge.", "work_of_separation_J_per_m2": "The energy to part the interface into two relaxed slabs, with the film still strained.", "shortest_distance_across_A": "The shortest distance between an atom of the substrate and one of the film.", "interface_dipole_eV": "How far joining raises the film's levels against the substrate's, from where a common vacuum level puts them."}, "search": ["the learned potential PET-MAD, with D3's dispersion, relaxed 32 placings of 4 pairs of endings, and has a work of separation of 0.94 J/m² for this one", "PbCl₂ ends, before relaxing and in one cell of its face, in Cl, Cl at 1.2 Å, Pb₂ at 2.1 Å, Cl at 2.9 Å", "ZrAl₃ ends, before relaxing and in one cell of its face, in ZrAl, Al₂ at 2.2 Å"], "other_endings": ["in the same DFT with ZrAl₃ ending in Al₂, ZrAl at 2.2 Å, which ranks 0.16 J/m² behind: electron barrier 1.97 eV, hole barrier 2.17 eV, dipole −1.88 eV and work of separation 0.81 J/m², with a bare work function of 4.28 eV for ZrAl₃ and Al–Cl nearest across (its joined cell's furthest atom, of Pb, moved 2.56 Å; less sure, for a rearranged joined cell and the start of a reaction or of mixing)", "in the same DFT with PbCl₂ ending in Cl, Pb at 0.9 Å, Cl at 2.5 Å, Cl at 2.9 Å (the cut goes through a plane of Pb₂, and leaves it partly filled, with Pb) and ZrAl₃ ending in Al₂, ZrAl at 2.2 Å, which ranks 0.39 J/m² behind: electron barrier 1.94 eV, hole barrier 2.20 eV, dipole −1.34 eV and work of separation 0.58 J/m², with a bare ionisation energy of 7.83 eV for PbCl₂, a bare work function of 4.28 eV for ZrAl₃ and Al–Cl nearest across (its joined cell's furthest atom, of Cl, moved 1.71 Å; less sure, for a rearranged joined cell and the start of a reaction or of mixing)"], "bonding": "shortest distance across 2.45 Å (Zr–Cl, the film's atom first); contacts within 1.17 times their covalent radii and 0.7 Å of both atoms' shortest: Zr–Cl 4.9 per nm² at 2.45–2.49 Å, Al–Pb 1.2 per nm² at 3.00 Å, Zr–Pb 2.4 per nm² at 3.28–3.34 Å", "structure": {"cell_A": [[9.048, 0.0, 0.0], [0.0, 9.055, 0.0], [0.0, 0.0, 50.4]], "symbols": "Cl Cl Pb Pb Cl Cl Cl Cl Pb Pb Cl Cl Cl Cl Pb Pb Cl Cl Cl Cl Pb Pb Cl Cl Cl Cl Pb Pb Cl Cl Cl Cl Pb Pb Cl Cl Cl Cl Pb Pb Cl Cl Cl Cl Pb Pb Cl Cl Cl Cl Pb Pb Cl Cl Cl Cl Pb Pb Cl Cl Al Al Al Zr Al Al Zr Al Al Al Al Zr Al Al Zr Al Al Al Al Zr Al Al Zr Al Al Al Al Zr Al Al Zr Al Al Al Al Zr Al Al Zr Al Al Al Al Zr Al Al Zr Al Al Al Al Zr Al Al Zr Al Al Al Al Zr Al Al Zr Al Al Al Al Zr Al Al Zr Al Al Al Al Zr Al Al Zr Al", "substrate_atoms": 60, "positions_from_the_learned_potential_A": [[3.4, 5.97, 7.04], [1.14, 8.73, 7.89], [1.15, 5.9, 8.71], [3.39, 0.97, 9.16], [3.39, 3.81, 9.68], [3.39, 7.61, 10.65], [1.13, 1.46, 11.06], [1.13, 5.22, 11.94], [1.13, 8.18, 12.65], [3.39, 3.65, 12.83], [3.39, 0.68, 13.56], [3.39, 6.0, 14.47], [1.13, 3.06, 14.8], [1.13, 8.38, 15.71], [1.13, 5.4, 16.43], [3.39, 0.88, 16.62], [3.39, 3.85, 17.34], [3.39, 7.59, 18.25], [1.13, 1.47, 18.58], [1.13, 5.21, 19.49], [1.13, 8.18, 20.22], [3.33, 3.62, 20.57], [3.34, 0.65, 21.18], [3.54, 6.0, 22.16], [0.91, 3.17, 22.42], [1.06, 8.7, 23.92], [1.72, 6.65, 25.98], [2.95, 1.06, 25.89], [4.16, 4.73, 26.04], [0.52, 3.01, 26.0], [7.92, 5.97, 7.04], [5.66, 8.73, 7.89], [5.68, 5.9, 8.71], [7.91, 0.97, 9.16], [7.92, 3.81, 9.68], [7.92, 7.61, 10.65], [5.66, 1.46, 11.06], [5.65, 5.22, 11.94], [5.66, 8.18, 12.65], [7.92, 3.65, 12.83], [7.92, 0.68, 13.56], [7.92, 6.0, 14.47], [5.66, 3.06, 14.8], [5.66, 8.38, 15.71], [5.66, 5.4, 16.43], [7.92, 0.88, 16.62], [7.92, 3.85, 17.34], [7.92, 7.59, 18.25], [5.66, 1.47, 18.58], [5.66, 5.21, 19.49], [5.66, 8.18, 20.22], [7.94, 3.75, 20.37], [7.94, 0.7, 21.05], [7.91, 6.23, 21.87], [5.83, 3.14, 22.46], [5.71, 8.55, 23.45], [5.87, 5.82, 23.66], [8.01, 1.38, 23.72], [7.78, 6.73, 26.01], [6.05, 1.5, 26.11], [0.62, 7.55, 43.36], [6.95, 8.46, 43.36], [0.61, 3.02, 41.29], [8.76, 0.31, 41.18], [6.95, 8.46, 39.16], [0.61, 7.55, 39.16], [8.76, 0.31, 37.17], [7.86, 6.64, 37.04], [6.95, 8.45, 34.92], [0.62, 7.55, 34.92], [8.76, 0.31, 32.84], [7.86, 6.65, 32.69], [7.87, 2.12, 30.65], [1.51, 1.21, 30.67], [0.63, 3.01, 28.5], [8.78, 0.3, 28.65], [2.42, 3.93, 43.36], [8.76, 4.83, 43.36], [2.42, 8.46, 41.29], [1.52, 5.74, 41.18], [8.76, 4.84, 39.16], [2.42, 3.93, 39.16], [1.52, 5.74, 37.17], [0.62, 3.02, 37.04], [8.76, 4.83, 34.92], [2.43, 3.93, 34.92], [1.53, 5.74, 32.85], [0.62, 3.02, 32.68], [0.61, 7.55, 30.67], [3.35, 6.65, 30.67], [2.43, 8.44, 28.63], [1.51, 5.73, 28.8], [6.04, 5.74, 43.36], [3.33, 6.64, 43.36], [6.04, 1.21, 41.29], [5.14, 7.55, 41.18], [3.33, 6.65, 39.16], [6.04, 5.74, 39.16], [5.14, 7.55, 37.17], [4.24, 4.83, 37.04], [3.33, 6.64, 34.92], [6.05, 5.74, 34.92], [5.15, 7.55, 32.84], [4.24, 4.83, 32.68], [4.24, 0.3, 30.68], [6.95, 8.45, 30.65], [6.05, 1.22, 28.56], [5.12, 7.56, 28.64], [7.85, 2.12, 43.36], [5.14, 3.02, 43.36], [7.85, 6.64, 41.29], [6.95, 3.93, 41.18], [5.14, 3.02, 39.16], [7.85, 2.12, 39.16], [6.95, 3.93, 37.17], [6.05, 1.21, 37.04], [5.14, 3.02, 34.92], [7.86, 2.12, 34.92], [6.96, 3.93, 32.83], [6.05, 1.21, 32.67], [6.05, 5.75, 30.65], [8.74, 4.82, 30.66], [7.86, 6.65, 28.51], [6.96, 3.95, 28.71], [4.23, 0.31, 43.36], [1.52, 1.21, 43.36], [4.23, 4.83, 41.29], [3.33, 2.12, 41.18], [1.52, 1.21, 39.16], [4.23, 0.31, 39.16], [3.33, 2.12, 37.17], [2.43, 8.46, 37.04], [1.52, 1.21, 34.92], [4.24, 0.3, 34.92], [3.34, 2.11, 32.85], [2.43, 8.45, 32.68], [2.42, 3.92, 30.67], [5.16, 3.04, 30.66], [4.22, 4.84, 28.54], [3.33, 2.1, 28.77]], "relaxed_positions_A": [[3.4, 5.97, 7.04], [1.14, 8.73, 7.89], [1.15, 5.9, 8.71], [3.39, 0.97, 9.16], [3.39, 3.81, 9.68], [3.39, 7.61, 10.65], [1.13, 1.46, 11.06], [1.13, 5.22, 11.94], [1.13, 8.18, 12.65], [3.39, 3.65, 12.83], [3.39, 0.68, 13.56], [3.39, 6.0, 14.47], [1.13, 3.06, 14.8], [1.13, 8.38, 15.71], [1.13, 5.4, 16.43], [3.39, 0.88, 16.62], [3.39, 3.85, 17.34], [3.39, 7.59, 18.25], [1.13, 1.47, 18.58], [1.13, 5.21, 19.49], [1.13, 8.18, 20.22], [3.35, 3.62, 20.53], [3.35, 0.66, 21.16], [3.54, 6.0, 22.15], [0.88, 3.17, 22.42], [1.05, 8.68, 23.84], [1.8, 6.65, 25.91], [2.97, 0.93, 25.81], [4.18, 4.76, 26.03], [0.53, 2.95, 25.98], [7.92, 5.97, 7.04], [5.66, 8.73, 7.89], [5.68, 5.9, 8.71], [7.91, 0.97, 9.16], [7.92, 3.81, 9.68], [7.92, 7.61, 10.65], [5.66, 1.46, 11.06], [5.65, 5.22, 11.94], [5.66, 8.18, 12.65], [7.92, 3.65, 12.83], [7.92, 0.68, 13.56], [7.92, 6.0, 14.47], [5.66, 3.06, 14.8], [5.66, 8.38, 15.71], [5.66, 5.4, 16.43], [7.92, 0.88, 16.62], [7.92, 3.85, 17.34], [7.92, 7.59, 18.25], [5.66, 1.47, 18.58], [5.66, 5.21, 19.49], [5.66, 8.18, 20.22], [7.95, 3.75, 20.37], [7.94, 0.7, 21.04], [7.91, 6.24, 21.85], [5.83, 3.15, 22.46], [5.69, 8.56, 23.45], [5.87, 5.84, 23.64], [8.0, 1.4, 23.71], [7.79, 6.73, 25.99], [6.0, 1.54, 26.1], [0.62, 7.56, 43.36], [6.95, 8.46, 43.36], [0.62, 3.03, 41.28], [8.76, 0.31, 41.18], [6.95, 8.46, 39.16], [0.62, 7.55, 39.16], [8.76, 0.31, 37.16], [7.86, 6.65, 37.04], [6.95, 8.46, 34.92], [0.62, 7.55, 34.92], [8.76, 0.31, 32.81], [7.86, 6.65, 32.67], [7.87, 2.12, 30.61], [1.51, 1.22, 30.64], [0.63, 3.01, 28.45], [8.78, 0.29, 28.64], [2.43, 3.93, 43.36], [8.76, 4.84, 43.36], [2.42, 8.46, 41.28], [1.52, 5.74, 41.18], [8.76, 4.84, 39.16], [2.43, 3.93, 39.16], [1.53, 5.74, 37.16], [0.62, 3.03, 37.04], [8.76, 4.83, 34.92], [2.43, 3.93, 34.92], [1.52, 5.74, 32.8], [0.62, 3.02, 32.67], [0.6, 7.55, 30.64], [3.35, 6.65, 30.65], [2.44, 8.45, 28.66], [1.51, 5.73, 28.75], [6.05, 5.74, 43.36], [3.33, 6.65, 43.36], [6.04, 1.22, 41.28], [5.14, 7.55, 41.18], [3.33, 6.65, 39.16], [6.04, 5.74, 39.16], [5.14, 7.55, 37.16], [4.24, 4.84, 37.04], [3.33, 6.65, 34.92], [6.05, 5.74, 34.92], [5.15, 7.55, 32.81], [4.24, 4.83, 32.66], [4.25, 0.3, 30.65], [6.96, 8.45, 30.63], [6.04, 1.2, 28.53], [5.13, 7.56, 28.63], [7.86, 2.12, 43.36], [5.14, 3.03, 43.36], [7.85, 6.65, 41.28], [6.95, 3.93, 41.18], [5.14, 3.03, 39.16], [7.85, 2.12, 39.16], [6.95, 3.93, 37.16], [6.05, 1.21, 37.04], [5.14, 3.02, 34.92], [7.86, 2.12, 34.92], [6.95, 3.93, 32.79], [6.05, 1.22, 32.66], [6.05, 5.75, 30.62], [8.75, 4.83, 30.63], [7.85, 6.66, 28.47], [6.96, 3.95, 28.73], [4.24, 0.31, 43.36], [1.52, 1.21, 43.36], [4.23, 4.84, 41.28], [3.33, 2.12, 41.18], [1.52, 1.22, 39.16], [4.23, 0.31, 39.16], [3.33, 2.12, 37.16], [2.43, 8.46, 37.04], [1.52, 1.21, 34.92], [4.24, 0.31, 34.92], [3.34, 2.12, 32.81], [2.43, 8.45, 32.66], [2.42, 3.92, 30.64], [5.16, 3.03, 30.63], [4.22, 4.85, 28.52], [3.32, 2.12, 28.72]], "largest_force_eV_per_A": 0.039}, "notes_on_the_results": {"warnings": ["Alone, the slab of PbCl₂ carries a field, by which its bare levels were moved 0.14 eV.", "The joined cell has rearranged, moving an atom of Cl in PbCl₂ by 3.1 Å, and another search could end elsewhere.", "The crystals have begun to react or mix, and the values include that. These atoms have lost at least half of their shortest bonds to their own crystal, and are bonded to the other: 1 Pb of PbCl₂ (from Cl to Al) and 1 Pb of PbCl₂ (from Cl to Zr).", "The comparison with measurements had no search of the whole zone, and took every spin–orbit shift from r²SCAN, so it doesn't test how the edges of PbCl₂ are found here."]}, "run_times": ["structure search with the learned potential PET-MAD and D3 (140 atoms): 405 s on 16 vCPUs (AMD EPYC).", "r²SCAN+rVV10 potentials and edges of a bulk crystal in our DFT code (12 atoms): 6 s on 16 vCPUs (AMD EPYC).", "HSE06 band edges of a bulk crystal in our DFT code (12 atoms): 9 s on 16 vCPUs (AMD EPYC).", "r²SCAN+rVV10 relaxation of a slab in our DFT code, 7 runs (60 to 140 atoms): 29 to 253 s each on 16 vCPUs (AMD EPYC).", "r²SCAN+rVV10 single point of a slab in our DFT code, 7 runs (60 to 140 atoms): 44 to 265 s each on 16 vCPUs (AMD EPYC).", "HSE06 band edges of PbCl₂, at listed points and over the zone, in our DFT code (12 atoms): 16 s on 16 vCPUs (AMD EPYC).", "HSE06 band edges of PbCl₂ over the zone, without and with spin–orbit coupling, each started from r²SCAN, in our DFT code (12 atoms): 79 s on 16 vCPUs (Intel Xeon)."]}